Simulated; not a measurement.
{"property": "how strain changes a point defect's energies", "host": "β-Ga2O3", "formula": "Ga2O3", "defect": "Mg on a site of Ga paired with an interstitial Ga", "symbol": "Mg_Ga–Ga_i", "method": "Plane-wave PAW DFT, in a supercell of 170 sites with one k-point away from Γ, Gaussian smearing of 0.01 eV and no symmetry, at 0 K and without vibrations, dispersion or spin–orbit coupling. Each charge starts from its own lowest site, structure and spin, which a search of many sites, rebonded shapes and random moves had found in r²SCAN and HSE06, without strain and with an older build. HSE06 relaxed the atoms to 0.005 eV/Å without strain, and to 0.01 at each strain of the series. DD-r²SCAN and r²SCAN each moved the atoms again, without strain. Each method has its own lattice and elastic constants, and its cutoff's middle is 510 eV in HSE06, 570 eV in DD-r²SCAN and 570 eV in r²SCAN. DD-r²SCAN is a dielectric-dependent global hybrid on r²SCAN, whose 26.5% of exact exchange is the inverse of r²SCAN's optical permittivity. G₀W₀ gives only the slope of the host's gap, on r²SCAN's orbitals and lattice and among 4×2×2 k-points, and warned that its gap or screening isn't converged. Each relaxed cell was searched for lower electronic states. A strained one starts from the unstrained structure and magnetic order, so another form may come lower under strain. Dipoles come from the stress less the perfect supercell's, averaged over the defect's own symmetry. Charged formation energies have Kumagai and Oba's correction, with r²SCAN's static permittivity and its slope in the strain. Their dipoles take the band edge's own slope, in place of the program's estimated offset.", "known_error": "Against measurements, and as a share of their mean size, HSE06 missed the volumes of 12 dopants in Si, Ge, GaAs and diamond by 20% on average, the pressure shifts of 16 levels in Si, Ge, GaAs and InP by 19%, and the traceless dipoles of 6 defects in Si and diamond by 26%, with every clear sign right. Most of those levels' shifts are largely the band's own. No other host was checked, and so no oxide or nitride.", "definitions": "Strain and stress are positive in tension. The conventional cell's a lies along x and its b in the plane of x and y, and tensors are listed as xx, yy, zz, yz, xz and xy. The elastic dipole is minus the formation energy's slope in the strain, with the atoms' chemical potentials fixed. The relaxation volume is that energy's slope in the pressure, where 1 Å³ is 6.24 meV/GPa. It's the crystal's change of volume at a fixed number of sites. An atom's listed neighbours are only its nearest, and may leave out bonds that are over about a tenth longer. A charged defect's values depend on where its electrons go, and have the Fermi level tied to the valence band's top unless they name the conduction band. Where a strain splits either edge, dipoles and slopes take its mean, while the series takes the highest valence state and the lowest conduction one. Under biaxial strain the crystal is a film on the named plane with a free face, and under uniaxial stress a bar along the named direction with free sides, both by linear elasticity. The values hold only for the printed form and its copies under the host's symmetry. Any form on an unlike site or along an unlike bond wasn't strained, though it can lie close in energy and have slopes of the other sign.", "notes": [], "host_crystal": {"space_group": "C2/m", "a_b_c_Å": {"HSE06": [12.279, 3.042, 5.808], "DD-r²SCAN": [12.163, 3.017, 5.77], "r²SCAN": [12.256, 3.04, 5.809]}, "β_in_HSE06_degrees": 103.8, "volume_per_atom_Å3": {"HSE06": 10.53, "DD-r²SCAN": 10.28, "r²SCAN": 10.51}, "bulk_modulus_GPa": {"HSE06": 181, "DD-r²SCAN": 197, "r²SCAN": 181}, "elastic_constants_in_HSE06_GPa": {"C11": 246, "C12": 127, "C13": 135, "C15": -19, "C22": 357, "C23": 81, "C25": 14, "C33": 358, "C35": 8, "C44": 52, "C46": 18, "C55": 76, "C66": 99}, "band_gap_eV": {"HSE06": 4.19, "DD-r²SCAN": 5.74, "r²SCAN": 3.02}, "gap_under_pressure_meV_per_GPa": {"HSE06": 46.3, "DD-r²SCAN": 44.7, "r²SCAN": 45.0, "G₀W₀": 53.8}, "dipole_to_add_per_unit_charge_for_the_conduction_band_in_HSE06_eV": [8.4, 7.8, 9.0, 0.0, -0.6, 0.0]}, "states": [{"charge": 2, "net_spin_μB": 0, "structure_in_HSE06": {"point_group_within_0.1_Å": "m", "in_words": "One Mg has 3 O at 1.86 to 1.98 Å, 2 O at 2.23 to 2.26 Å and 1 Ga at 2.56 Å, and lies 0.54 Å from a site of Ga, which in the perfect crystal has 6 neighbours at a mean 2.00 Å. One Ga lies between the sites, with 3 O at 1.83 to 1.89 Å, 1 O at 2.06 Å and 1 Ga at 2.55 Å. One Ga lies between the sites, with 4 O at 1.76 to 1.88 Å and 1 Mg at 2.56 Å. A site of Ga, which in the perfect crystal has 4 neighbours at a mean 1.84 Å, is empty, with 4 O at 1.74 to 1.91 Å from its middle.", "nearest_atoms_Å": ["Ga 1.83 0.01 0.79", "Mg -2.53 -0.01 0.54", "Ga -0.45 0.01 -0.95", "O -0.06 0.00 0.87", "O 0.74 0.00 -2.24", "O 2.24 1.53 -0.12", "O 2.24 -1.52 -0.12", "O -1.69 1.42 -1.00", "O -1.69 -1.41 -0.99", "O -4.23 0.00 -0.21", "O -2.26 -1.60 1.70", "O -2.26 1.58 1.68", "O 3.73 0.00 1.61", "Ga 2.71 -0.01 3.19"]}, "Bader_charges_and_volumes_in_HSE06": "Mg +1.75 e and 4.6 Å³; Ga +1.99 e and 7.0 Å³; Ga +1.91 e and 8.3 Å³; the perfect host's Ga +2.01 e and 7.7 Å³; the perfect host's O -1.34 e and 12.4 Å³", "elastic_dipole_eV": {"HSE06": [12.9, 5.0, 20.5, 0.0, 2.6, 0.0], "DD-r²SCAN": [13.2, 5.1, 21.7, 0.0, 2.8, 0.0], "r²SCAN": [12.2, 4.7, 20.6, 0.0, 2.1, 0.0]}, "relaxation_volume_Å3": {"HSE06": 11.3, "DD-r²SCAN": 10.7, "r²SCAN": 11.0}, "relaxation_volume_with_the_Fermi_level_at_the_conduction_band_Å3": {"HSE06": 26.2, "DD-r²SCAN": 25.0, "r²SCAN": 25.4}, "slopes_of_the_formation_energy": {"meV_per_%_of_biaxial_strain": {"(0 0 1)": {"HSE06": -58, "DD-r²SCAN": -52, "r²SCAN": -43}}, "meV_per_%_of_strain_under_uniaxial_stress": {"[1 0 0]": {"HSE06": -58, "DD-r²SCAN": -57, "r²SCAN": -48}}}}, {"charge": 0, "net_spin_μB": 0, "structure_in_HSE06": {"point_group_within_0.1_Å": "m", "in_words": "One Mg has 3 O at 1.91 to 2.00 Å, 3 O at 2.23 to 2.26 Å and 1 Ga at 2.57 Å, and lies 0.40 Å from a site of Ga, which in the perfect crystal has 6 neighbours at a mean 2.00 Å. One O has 3 Ga at 1.79 to 1.85 Å, and lies 0.53 Å from a site of O, which in the perfect crystal has 3 neighbours at a mean 1.91 Å. One Ga lies between the sites, with 3 O at 1.79 to 1.94 Å, 1 Ga at 2.23 Å and 1 Mg at 2.57 Å. The host's other largest moves are Ga by 0.61 Å and O by 0.44 Å.", "nearest_atoms_Å": ["Mg -1.58 -0.02 1.65", "O 1.30 0.00 -1.58", "Ga 0.33 0.01 -0.07", "Ga 1.81 -1.58 -2.39", "Ga 1.81 1.57 -2.42", "O -0.97 1.43 0.03", "O -3.37 -0.01 0.96", "O -0.95 -1.43 0.05", "O -1.53 1.62 2.80", "O -1.53 -1.64 2.81", "Ga 2.08 0.01 1.30", "O 0.53 -0.02 2.44"]}, "Bader_charges_and_volumes_in_HSE06": "Mg +1.75 e and 4.5 Å³; O -1.34 e and 11.4 Å³; Ga +1.24 e and 10.8 Å³", "elastic_dipole_eV": {"HSE06": [25.5, 13.3, 42.5, 0.0, 4.1, 0.0], "DD-r²SCAN": [27.1, 14.3, 44.9, 0.0, 4.8, 0.0], "r²SCAN": [26.1, 13.8, 41.6, 0.0, 3.8, 0.0]}, "relaxation_volume_Å3": {"HSE06": 23.7, "DD-r²SCAN": 23.0, "r²SCAN": 23.8}, "slopes_of_the_formation_energy": {"meV_per_%_of_biaxial_strain": {"(0 0 1)": {"HSE06": -135, "DD-r²SCAN": -139, "r²SCAN": -143}}, "meV_per_%_of_strain_under_uniaxial_stress": {"[1 0 0]": {"HSE06": -94, "DD-r²SCAN": -100, "r²SCAN": -98}}}}], "levels": [{"transition": "(+2/0)", "notes": ["In r²SCAN it lies outside the gap."], "above_the_valence_band_eV": {"HSE06": 4.16, "DD-r²SCAN": 5.06, "r²SCAN": 3.27}, "growth_of_its_distance_from_the_valence_band_meV_per_GPa": {"HSE06": 39, "DD-r²SCAN": 38, "r²SCAN": 40}, "growth_of_its_distance_from_the_conduction_band_meV_per_GPa": {"HSE06": 8, "DD-r²SCAN": 6, "r²SCAN": 5}}], "agreement_of_the_methods": "Each of the defect's volumes and slopes has 3 methods. Of the 9 that aren't close to zero, they agree on every sign, and their range is a median 5% of the largest size. They agree on the order of the charges' volumes.", "series_in_HSE06": {"hydrostatic_pressure": {"volume_change_%": [-1.5, 0.0, 1.5], "pressure_GPa": [2.8, 0.0, -2.63], "band_gap_eV": [4.316, 4.19, 4.065], "charge_+2": {"change_in_formation_energy_meV": [193, 0, -196], "the_same_at_the_conduction_band_meV": [445, 0, -447], "mean_distance_from_Mg_to_its_3_nearest_O_Å": [1.931, 1.941, 1.95], "mean_distance_from_Ga_to_its_3_nearest_O_Å": [1.846, 1.848, 1.849], "mean_distance_from_Ga_to_its_4_nearest_O_Å": [1.84, 1.845, 1.851]}, "charge_0": {"change_in_formation_energy_meV": [408, 0, -396], "mean_distance_from_Mg_to_its_3_nearest_O_Å": [1.959, 1.971, 1.982], "mean_distance_from_Ga_to_its_3_nearest_O_Å": [1.876, 1.884, 1.89]}, "(+2/0)_above_the_valence_band_eV": [4.264, 4.157, 4.057]}, "biaxial_strain_on_(0 0 1)": {"strain_%": [-2.0, -1.0, 0.0, 1.0, 2.0], "stress_GPa": [-7.17, -3.62, 0.0, 3.62, 7.17], "volume_change_per_unit_strain": 1.39, "band_gap_eV": [4.386, 4.293, 4.19, 4.038, 3.861], "rise_of_the_valence_top_beyond_its_mean_slope_meV": [-2, -1, 0, 41, 98], "charge_+2": {"change_in_formation_energy_meV": [69, 46, 0, 4, -7], "the_same_at_the_conduction_band_meV": [461, 251, 0, -300, -665], "mean_distance_from_Mg_to_its_3_nearest_O_Å": [1.924, 1.932, 1.941, 1.95, 1.961], "mean_distance_from_Ga_to_its_3_nearest_O_Å": [1.852, 1.85, 1.848, 1.845, 1.842], "mean_distance_from_Ga_to_its_4_nearest_O_Å": [1.841, 1.843, 1.845, 1.848, 1.85]}, "charge_0": {"change_in_formation_energy_meV": [310, 144, 0, -128, -248], "mean_distance_from_Mg_to_its_3_nearest_O_Å": [1.949, 1.959, 1.971, 1.982, 1.994], "mean_distance_from_Ga_to_its_3_nearest_O_Å": [1.87, 1.876, 1.884, 1.89, 1.897]}, "(+2/0)_above_the_valence_band_eV": [4.277, 4.206, 4.157, 4.091, 4.037], "notes": ["At +1% and +2%, (+2/0) lies in the conduction band, so the charge 0 isn't stable in the gap there, though the supercell holds it."]}, "uniaxial_stress_along_[1 0 0]": {"strain_%": [-1.0, 0.0, 1.0], "stress_GPa": [-1.6, 0.0, 1.59], "volume_change_per_unit_strain": 0.39, "band_gap_eV": [4.221, 4.19, 4.157], "charge_+2": {"change_in_formation_energy_meV": [51, 0, -57], "the_same_at_the_conduction_band_meV": [113, 0, -123], "mean_distance_from_Mg_to_its_3_nearest_O_Å": [1.938, 1.941, 1.943], "mean_distance_from_Ga_to_its_3_nearest_O_Å": [1.849, 1.848, 1.847], "mean_distance_from_Ga_to_its_4_nearest_O_Å": [1.845, 1.845, 1.846]}, "charge_0": {"change_in_formation_energy_meV": [96, 0, -92], "mean_distance_from_Mg_to_its_3_nearest_O_Å": [1.968, 1.971, 1.973], "mean_distance_from_Ga_to_its_3_nearest_O_Å": [1.882, 1.884, 1.886]}, "(+2/0)_above_the_valence_band_eV": [4.18, 4.157, 4.139]}}, "run_times": ["HSE06 relaxation and search for lower states of the perfect supercell, in the DFT code (170 atoms): 29 s on one H200.", "HSE06 relaxation and search for lower states, in the DFT code, 2 runs (171 atoms): 31 to 33 s each on one H100.", "HSE06 relaxations and searches for lower states under strain of the perfect supercell, in the DFT code, 2 runs (170 atoms): 53 to 57 s each on one H200.", "HSE06 relaxations and searches for lower states under strain of the perfect supercell, in the DFT code (170 atoms): 91 s on one H100.", "HSE06 relaxations and searches for lower states under strain, in the DFT code, 2 runs (171 atoms): 219 to 223 s each on one H100.", "DD-r²SCAN relaxation and search for lower states of the perfect supercell, in the DFT code (170 atoms): 42 s on one H200.", "DD-r²SCAN relaxation and search for lower states, in the DFT code, 2 runs (171 atoms): 44 to 49 s each on one H100.", "r²SCAN relaxation and search for lower states of the perfect supercell, in the DFT code (170 atoms): 139 s on 8 vCPUs (AMD EPYC).", "r²SCAN relaxation and search for lower states, in the DFT code, 2 runs (171 atoms): 240 to 242 s each on 8 vCPUs (AMD EPYC 9755)."]}